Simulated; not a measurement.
{"formula": "Ca2Pd4Sn3As", "space_group": "P-4m2", "property": "orbital make-up of the electronic states", "method": {"name": "r²SCAN, with Löwdin's projections of the states", "program": "our DFT code", "known_error": "In our tests on 61 crystals, our DFT code and VASP agreed within 0.05 eV on a centre and 1 point on a share nine times in ten, but another choice of orbitals often changes a share by 10 to 60% of itself, and typically moves a centre by 0.1 eV, or by 0.3 for an early metal's d and 0.7 for a metal's p."}, "notes": ["Our DFT code projects the states on free atoms' orbitals, made orthogonal by Löwdin's method, and our own script averages over energy, so counts and shares are approximate.", "A shell's centre is the mean energy of the middle 80% of its filled states, over all its element's atoms, and its marks are the means around their 10% and 90% points. Its count includes its share of the bonds, so a formally empty shell has one too.", "Energies are from the Fermi level, and states are counted down to −12 eV, or −17 for Sn 5s, Sn 5p, As 4s and As 4p. A shell may have gaps between its marks, so its centre is a mean and needn't be a level. Weight in a distant band can pull a mark far out, and the centre too.", "Densities of states are of both spins, and are converged to about 5%, except beside narrow peaks and in dips. Those at the Fermi level are averaged over about 0.1 eV, so beside a steep edge they take in its tail.", "The rest of the states lies in shells that aren't named, such as most elements' outer s, or in no orbital, as between the atoms. Most metals' empty p shells aren't projected on, so their neighbours' counts and shares take in part of that weight.", "The empty d shell of Ca is projected on for the shares, and not for the counts.", "The d shell of Ca is wide enough to take in part of the neighbours' states, so its weight at the Fermi level can be too high.", "These states are calculated without spin–orbit coupling, which would split Sn 5p."], "structure": {"cell": {"a": 4.515, "c": 10.669}, "sites": [["Ca", "2g", 0, 0.5, 0.253], ["Pd", "1a", 0, 0, 0], ["Pd", "1b", 0.5, 0.5, 0], ["Pd", "2g", 0, 0.5, 0.6274], ["Sn", "1c", 0.5, 0.5, 0.5], ["Sn", "2g", 0, 0.5, 0.8717], ["As", "1d", 0, 0, 0.5]], "relaxed_in": "r²SCAN", "starting_structure": "a guess, made by putting other elements into a known structure and scaling its cell"}, "values": {"filled_shells": {"Pd 4d": {"electrons_per_atom": 9.4, "centre_eV": -3.4, "lower_mark_eV": -4.7, "upper_mark_eV": -2.0}, "Sn 5s": {"electrons_per_atom": 1.5, "centre_eV": -7.64, "lower_mark_eV": -9.0, "upper_mark_eV": -1.9}, "Sn 5p": {"electrons_per_atom": 2.9, "centre_eV": -2.94, "lower_mark_eV": -5.2, "upper_mark_eV": -0.4}, "As 4s": {"electrons_per_atom": 1.8, "centre_eV": -11.12, "lower_mark_eV": -12.2, "upper_mark_eV": -4.0}, "As 4p": {"electrons_per_atom": 3.7, "centre_eV": -3.5, "lower_mark_eV": -6.3, "upper_mark_eV": -0.8}}, "states_at_the_fermi_level_per_eV_per_atom": 0.46, "mean_states_per_eV_per_atom_in_ranges_from_the_fermi_level": {"−1.5 to 0 eV": 0.48, "−0.3 to 0 eV": 0.43, "0 to 0.3 eV": 0.47, "0 to 1.5 eV": 0.39}, "shares_at_the_fermi_level_percent": {"Sn 5p": 38, "Pd 4d": 24, "Ca 3d": 14, "As 4p": 8, "Sn 5s": 5, "As 4s": 2, "the rest": 8}, "states_at_the_fermi_level_per_eV_per_atom_of_its_element": {"Ca 3d": 0.33, "Pd 4d": 0.27, "Sn 5s": 0.071, "Sn 5p": 0.58, "As 4s": 0.093, "As 4p": 0.39}}, "ground_state": {"method": "r²SCAN", "program": "our DFT code", "energy_above_hull_meV_per_atom": 108, "magnetic_order": "none"}, "notes_on_the_results": {"notes": ["Within 1.5 eV of the Fermi level the density of states, per eV and atom and averaged over about 0.1 eV, is highest (0.57) at −0.60 eV. Within 1.5 eV of the Fermi level it is lowest (0.28) at +1.15 eV."]}, "run_times": {"this_property": ["Our DFT code, r²SCAN single point with density of states, 2 runs (10 atoms, 256 k-points, 1,350-point k-mesh for the density of states): 33 to 49 s each on 16 vCPUs (AMD EPYC).", "Of these, the runs added for the analysis of the shells (methods run: r²SCAN) used 8.8 vCPU-minutes.", "Of these, the runs added for the analysis of the Fermi level (methods run: r²SCAN) used 13 vCPU-minutes.", "A calculation may also rest on runs that weren't added for it."]}}